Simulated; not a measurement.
{"reaction": "Rh(C2H4)2(acac) + HI → Rh(C2H4)2I + Hacac", "what": "Protolysis in the gas: the I of HI takes the place of acac on Rh, and that leaves with its H.", "abbreviations": {"Hacac": "acetylacetone (enol), C5H8O2", "acac": "acetylacetonate, C5H7O2"}, "about": "One reaction of two uncharged molecules in the gas. The first is a precursor for atomic layer or chemical vapour deposition, a fragment of one or the product of its earlier exchanges, and the other a co-reactant, etchant, by-product or radical that it may meet. Such reactions run where doses overlap, and are only analogues of those on a surface. The reaction was listed by rule, so the same pair may react faster in another way, and its molecules may never have been made. Each is taken as a monomer, though some, such as BH3 and many of Al's, dimerise. Formulas show which atoms are joined, and no multiple bonds.", "method": {"program": "PySCF 2.15.1, in Gaussian basis sets with density fitting. Elements beyond Kr have scalar-relativistic core potentials, and lighter ones no relativity.", "search": "The learned potential OrbMol-v2 searched each molecule's shapes, conformers and spins. It sought the path from random guesses with the bonds half made, and by drawing the free molecules together, and followed each saddle down on both sides. Isomers of one complex are taken to interconvert freely.", "structures": "The lowest few forms of each molecule and the lowest path's saddles were relaxed in ωB97X-D3(BJ), in def2-TZVP with def2-SVP on C and H. So were that path's intermediates, and the reactants' complex and the deepest one where the potential binds them by over 34 kJ/mol, in one whole spin. That functional also gave the harmonic vibrations (by finite differences), the dipoles, the Mayer bond orders and the Hirshfeld charges, whose free atoms are spherical, spin-restricted Hartree–Fock ones.", "energies": "Single points on those structures in def2-TZVPD, with no counterpoise correction. ωB97M-V is the main method, and each molecule has the spin that is lowest in it. Open shells are unrestricted, and so is a singlet saddle, pair's complex or molecule with a partly filled d shell, where ωB97X-D3(BJ) finds that lower. Those states were tested for stability only in that functional, from which the others start. The d⁰ molecules of Cr, Ru and Os were tested too, unless a doubt says otherwise, but are taken as open shells only where all four functionals prefer that by 8 kJ/mol or more, since exact exchange favours it. Other singlet molecules are restricted and untested. r²SCAN has no exact exchange, and usually puts barriers too low. Spin–orbit coupling is left out, but for the levels of free O, OH and halogen atoms, which are from separate first-order PBE0 runs in our DFT code.", "thermal_terms": "Ideal gases at 1 bar, of rigid rotors with unscaled harmonic vibrations, each in one conformer. The entropy of modes under about 100 cm⁻¹ is damped by Grimme's formula. All the methods share these terms."}, "known_errors": ["Against measurements on small molecules, ωB97M-V missed three of our five marks. Its reaction enthalpies are off by 7 kJ/mol on average (8%) in 27 cases with no transition metal, which passed, and by 20 (24%) in 14 with one, which missed. Its 16 rates of abstraction are off threefold on average, which passed. Its 12 other rates are off twentyfold, and their changes between like cases by 106%, which missed. The worst are its only two of transition metals: Ti(NMe2)4 with NH3 is ten million times too slow, for no known reason, and Fe(CO)4 with H2, which changes spin, 20,000 times too fast. Its 20 activation energies are off by 7 kJ/mol (42%), which missed. In that order CCSD(T), which lacks that Ti case, is off by 6%, 16%, elevenfold, eightfold and 21%. Four more cases have no calculated rate. Nearly all the rates are of silanes and germanes, and none is of Mo, W, Ru, Rh or Ir, nor of an exchange between centres, a silylation, an addition to an oxo or a transfer of O.", "In 47 random cases with a rate, most of them small, a separate search from other random starts gave one over ten times higher in 1 (2%), by 300,000 times, and over ten times lower in 2.", "DFT refines only the potential's lowest saddle for a stage, unless that fails. "], "molecules": {"Rh(C2H4)2(acac)": {"spin": "singlet", "reacting_bonds": ["Rh–O 2.05 Å, order 0.36; summed over that group's 2 donor atoms, 0.72"], "charges_e": ["Rh +0.36"], "dipole_D": 1.29, "symmetry_number": 2}, "HI": {"spin": "singlet", "reacting_bonds": ["H–I 1.61 Å, order 0.99"], "dipole_D": 0.51, "symmetry_number": 1}, "Rh(C2H4)2I": {"spin": "singlet", "reacting_bonds": ["Rh–I 2.56 Å, order 0.90"], "charges_e": ["Rh +0.33"], "dipole_D": 5.03, "symmetry_number": 1}, "Hacac": {"spin": "singlet", "reacting_bonds": ["H–O 1.01 Å, order 0.86"], "dipole_D": 3.23, "symmetry_number": 1}}, "reaction_enthalpy_at_298_K_kJ_mol": {"ωB97M-V": 36.7, "PW6B95-D3(BJ)": 25.1, "PBE0-D3(BJ)": 18.4, "r²SCAN-D4": 36.3, "range": "18.3 kJ/mol, 63% of their mean size", "signs": "agree"}, "of_which_zero_point_kJ_mol": 11.1, "reaction_entropy_at_298_K_J_mol_K": 55.4, "ωB97M-V_reaction_free_energy_at_1_bar_kJ_mol": {"100 °C": 15.9, "200 °C": 10.4, "300 °C": 5.1, "400 °C": -0.1}, "paths": [{"whole_spin": "singlet", "tries": 208, "path": "The lowest found, which DFT didn't confirm whole, so it has no rate. A lower one may exist.", "stages": [{"no_saddle_in_DFT": "The potential has one between the reactants' complex and the products' complex. DFT converged no saddle from it.", "electronic_energy_of_the_potentials_saddle_over_the_free_reactants_kJ_mol": {"ωB97M-V": 9.1, "PW6B95-D3(BJ)": 10.7, "PBE0-D3(BJ)": 3.5, "r²SCAN-D4": 10.0, "range": "7.2 kJ/mol, 86% of their mean size", "signs": "agree"}}], "lowest_complexes_found": [{"what": "the products' complex", "enthalpy_over_the_free_reactants_at_298_K_kJ_mol": {"ωB97M-V": -63.0, "PW6B95-D3(BJ)": -65.7, "PBE0-D3(BJ)": -71.6, "r²SCAN-D4": -59.9, "range": "11.7 kJ/mol, 18% of their mean size", "signs": "agree"}, "entropy_at_298_K_J_mol_K": -130.5, "parting": ["Rh–O 2.14 Å, order 0.18", "H–I 4.20 Å, order 0.00"], "forming": ["Rh–I 2.63 Å, order 0.78", "H–O 0.99 Å, order 0.90"], "charge_on_the_first_reactants_atoms_e": 0.21}]}], "run_times": ["search over shapes, conformers and spins, with the learned potential OrbMol-v2 (27 atoms): 146 s on 16 vCPUs (AMD EPYC).", "ωB97X-D3(BJ) relaxations and vibrations, and single points in four functionals, in PySCF (27 atoms): 2,553 s on 16 vCPUs (Intel Xeon).", "search over shapes, conformers and spins, with the learned potential OrbMol-v2, 3 runs (2 to 15 atoms): 7 to 67 s each on 4 vCPUs (AMD EPYC, Intel Xeon).", "ωB97X-D3(BJ) relaxations and vibrations, and single points in four functionals, in PySCF (2 atoms): 11 s on 4 vCPUs (AMD EPYC).", "ωB97X-D3(BJ) relaxations and vibrations, and single points in four functionals, in PySCF, 2 runs (14 to 15 atoms): 399 to 1,093 s each on 8 vCPUs (AMD EPYC).", "search for a reaction's path, with the learned potential OrbMol-v2, 2 runs (29 atoms): 1,857 to 2,220 s each on 16 vCPUs (AMD EPYC).", "ωB97X-D3(BJ) saddle search and vibrations, and single points in four functionals, in PySCF (29 atoms): 26,571 s on 16 vCPUs (AMD EPYC).", "ωB97X-D3(BJ) relaxation of a complex, its vibrations, and single points in four functionals, in PySCF (29 atoms): 4,760 s on 16 vCPUs (AMD EPYC)."]}